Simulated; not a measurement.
{"reaction": "Rh(acac)(cod) + HCl → RhH(acac)(cod)Cl", "what": "Oxidative addition in the gas: the metal inserts into the Cl–H bond of HCl.", "abbreviations": {"acac": "acetylacetonate, C5H7O2", "cod": "1,5-cyclooctadiene, C8H12"}, "about": "One reaction of two uncharged molecules in the gas. The first is a precursor for atomic layer or chemical vapour deposition, a fragment of one or the product of its earlier exchanges, and the other a co-reactant, etchant, by-product or radical that it may meet. Such reactions run where doses overlap, and are only analogues of those on a surface. The reaction was listed by rule, so the same pair may react faster in another way, and its molecules may never have been made. Each is taken as a monomer, though some, such as BH3 and many of Al's, dimerise. Formulas show which atoms are joined, and no multiple bonds.", "method": {"program": "PySCF 2.15.1, in Gaussian basis sets with density fitting. Elements beyond Kr have scalar-relativistic core potentials, and lighter ones no relativity.", "search": "The learned potential OrbMol-v2 searched each molecule's shapes, conformers and spins. It sought the path from random guesses with the bonds half made, and by drawing the free molecules together, and followed each saddle down on both sides. Isomers of one complex are taken to interconvert freely.", "structures": "The lowest few forms of each molecule and the lowest path's saddles were relaxed in ωB97X-D3(BJ), in def2-TZVP with def2-SVP on C and H. So were that path's intermediates, and the reactants' complex and the deepest one where the potential binds them by over 34 kJ/mol, in one whole spin. That functional also gave the harmonic vibrations (by finite differences), the dipoles, the Mayer bond orders and the Hirshfeld charges, whose free atoms are spherical, spin-restricted Hartree–Fock ones.", "energies": "Single points on those structures in def2-TZVPD, with no counterpoise correction. ωB97M-V is the main method, and each molecule has the spin that is lowest in it. Open shells are unrestricted, and so is a singlet saddle, pair's complex or molecule with a partly filled d shell, where ωB97X-D3(BJ) finds that lower. Those states were tested for stability only in that functional, from which the others start. The d⁰ molecules of Cr, Ru and Os were tested too, unless a doubt says otherwise, but are taken as open shells only where all four functionals prefer that by 8 kJ/mol or more, since exact exchange favours it. Other singlet molecules are restricted and untested. r²SCAN has no exact exchange, and usually puts barriers too low. Spin–orbit coupling is left out, but for the levels of free O, OH and halogen atoms, which are from separate first-order PBE0 runs in our DFT code.", "thermal_terms": "Ideal gases at 1 bar, of rigid rotors with unscaled harmonic vibrations, each in one conformer. The entropy of modes under about 100 cm⁻¹ is damped by Grimme's formula. All the methods share these terms.", "rates": "Transition-state theory from the free reactants over each saddle, with Eckart's tunnelling. That is in series with their meeting, as hard spheres 5 Å across, and with the products' parting, by detailed balance with such a meeting (or for a single product, with its falling apart at kT/h). They're forward rates, in the limit of high pressure, with any complex in a steady state. An error of 10 kJ/mol changes one eightfold at 300 °C. The shared entropies' error can be tenfold too, and isn't in the spread."}, "known_errors": ["Against measurements on small molecules, ωB97M-V missed three of our five marks. Its reaction enthalpies are off by 7 kJ/mol on average (8%) in 27 cases with no transition metal, which passed, and by 20 (24%) in 14 with one, which missed. Its 16 rates of abstraction are off threefold on average, which passed. Its 12 other rates are off twentyfold, and their changes between like cases by 106%, which missed. The worst are its only two of transition metals: Ti(NMe2)4 with NH3 is ten million times too slow, for no known reason, and Fe(CO)4 with H2, which changes spin, 20,000 times too fast. Its 20 activation energies are off by 7 kJ/mol (42%), which missed. In that order CCSD(T), which lacks that Ti case, is off by 6%, 16%, elevenfold, eightfold and 21%. Four more cases have no calculated rate. Nearly all the rates are of silanes and germanes, and none is of Mo, W, Ru, Rh or Ir, nor of an exchange between centres, a silylation, an addition to an oxo or a transfer of O.", "In 47 random cases with a rate, most of them small, a separate search from other random starts gave one over ten times higher in 1 (2%), by 300,000 times, and over ten times lower in 2.", "DFT refines only the potential's lowest saddle for a stage, unless that fails. "], "molecules": {"Rh(acac)(cod)": {"spin": "singlet", "charges_e": ["Rh +0.34"], "dipole_D": 0.47, "symmetry_number": 2}, "HCl": {"spin": "singlet", "reacting_bonds": ["Cl–H 1.28 Å, order 0.99"], "charges_e": ["Cl -0.13"], "dipole_D": 1.26, "symmetry_number": 1}, "RhH(acac)(cod)Cl": {"spin": "singlet", "reacting_bonds": ["Rh–Cl 2.32 Å, order 0.88", "Rh–H 1.51 Å, order 0.85"], "charges_e": ["Rh +0.45"], "dipole_D": 5.66, "symmetry_number": 1}}, "the_parted_bond_in_the_product": "Cl–H 2.62 Å, order 0.00", "reaction_enthalpy_at_298_K_kJ_mol": {"ωB97M-V": 1.0, "PW6B95-D3(BJ)": 8.5, "PBE0-D3(BJ)": 6.1, "r²SCAN-D4": -16.3, "range": "24.8 kJ/mol, of values near zero", "signs": "differ"}, "of_which_zero_point_kJ_mol": 13.5, "reaction_entropy_at_298_K_J_mol_K": -149.1, "ωB97M-V_reaction_free_energy_at_1_bar_kJ_mol": {"100 °C": 56.8, "200 °C": 72.0, "300 °C": 87.1, "400 °C": 102.1}, "paths": [{"whole_spin": "singlet", "tries": 184, "path": "The lowest found. A lower one may exist.", "stages": [{"saddle_between": "the reactants' complex and the product, by descents on the potential, whose saddle is like this one", "imaginary_mode_cm-1": "648i", "enthalpy_over_the_free_reactants_at_298_K_kJ_mol": {"ωB97M-V": 58.5, "PW6B95-D3(BJ)": 59.3, "PBE0-D3(BJ)": 48.9, "r²SCAN-D4": 27.3, "range": "32.0 kJ/mol, 66% of their mean size", "signs": "agree"}, "of_which_zero_point_kJ_mol": 3.1, "entropy_at_298_K_J_mol_K": -144.6, "parting": ["Cl–H 1.66 Å, order 0.40"], "forming": ["Rh–Cl 2.48 Å, order 0.58", "Rh–H 1.59 Å, order 0.54"], "charge_on_the_first_reactants_atoms_e": 0.21, "structure_Å": "Rh 0.00 0.00 0.00; C 1.33 0.43 -4.07; H 1.49 -0.26 -4.91; H 2.24 1.01 -3.88; H 0.53 1.15 -4.34; C 0.92 -0.29 -2.80; O 0.80 0.49 -1.80; C 0.73 -1.67 -2.83; H 0.88 -2.16 -3.79; C 0.45 -2.50 -1.72; C 0.38 -4.00 -1.94; H -0.64 -4.34 -1.71; H 0.64 -4.29 -2.96; H 1.06 -4.50 -1.23; O 0.25 -2.12 -0.54; C -1.03 0.28 1.93; H -2.09 0.32 1.66; C -0.44 -0.97 1.88; H -1.06 -1.82 1.57; C 0.90 -1.35 2.48; H 0.78 -1.57 3.56; H 1.22 -2.28 2.00; C 1.99 -0.28 2.26; H 1.99 0.47 3.07; H 2.97 -0.76 2.29; C 1.82 0.43 0.91; H 2.59 0.22 0.17; C 1.08 1.63 0.73; H 1.36 2.24 -0.13; C 0.37 2.38 1.84; H -0.28 3.14 1.37; H 1.10 2.94 2.46; C -0.48 1.46 2.72; H -1.33 2.02 3.14; H 0.09 1.08 3.58; Cl -2.23 0.14 -1.07; H -1.11 1.10 -0.30"}], "lowest_complexes_found": [{"what": "the reactants' complex", "enthalpy_over_the_free_reactants_at_298_K_kJ_mol": {"ωB97M-V": -29.9, "PW6B95-D3(BJ)": -29.2, "PBE0-D3(BJ)": -33.5, "r²SCAN-D4": -32.6, "range": "4.3 kJ/mol, 14% of their mean size", "signs": "agree"}, "entropy_at_298_K_J_mol_K": -131.2, "parting": ["Cl–H 1.32 Å, order 0.90"], "forming": ["Rh–Cl 4.41 Å, order 0.00", "Rh–H 3.25 Å, order 0.00"], "charge_on_the_first_reactants_atoms_e": 0.09}]}], "rates": {"°C": [100, 200, 300, 400], "log10_rate_constant_cm3_per_molecule_and_s": {"ωB97M-V": [-22.1, -20.2, -19.0, -18.1], "PW6B95-D3(BJ)": [-22.2, -20.3, -19.1, -18.2], "PBE0-D3(BJ)": [-20.7, -19.2, -18.1, -17.4], "r²SCAN-D4": [-17.7, -16.8, -16.1, -15.7], "range": [4.5, 3.5, 3.0, 2.5]}, "ωB97M-V_log10_chance_per_collision": [-12.7, -10.9, -9.7, -8.8], "ωB97M-V_limited_at_300_°C_by": "a saddle", "ωB97M-V_tunnelling_factor_at_the_highest_saddle": [1.3, 1.2, 1.1, 1.1]}, "doubts": ["A single product has to lose its energy in collisions, so at a reactor's low pressure the rate can be far lower, or the product may fall apart in another way.", "Some of these results are doubtful; see the notes after them."], "notes_on_the_results": {"doubts": ["In ωB97X-D3(BJ) RhH(acac)(cod)Cl has a singlet form at least 55 kJ/mol lower, in which a new O–H bond has formed and a ligand has left the Rh, so it may not last."]}, "run_times": ["search over shapes, conformers and spins, with the learned potential OrbMol-v2, 2 runs (35 to 37 atoms): 163 to 289 s each on 16 vCPUs (AMD EPYC).", "ωB97X-D3(BJ) relaxations and vibrations, and single points in four functionals, in PySCF, 2 runs (35 to 37 atoms): 6,096 to 13,181 s each on 16 vCPUs (AMD EPYC).", "search over shapes, conformers and spins, with the learned potential OrbMol-v2 (2 atoms): 10 s on 4 vCPUs (AMD EPYC).", "ωB97X-D3(BJ) relaxations and vibrations, and single points in four functionals, in PySCF (2 atoms): 8 s on 4 vCPUs (AMD EPYC).", "search for a reaction's path, with the learned potential OrbMol-v2, 2 runs (37 atoms): 1,140 to 1,422 s each on 16 vCPUs (AMD EPYC, Intel Xeon).", "ωB97X-D3(BJ) saddle search and vibrations, and single points in four functionals, in PySCF (37 atoms): 11,853 s on 16 vCPUs (AMD EPYC).", "ωB97X-D3(BJ) relaxation of a complex, its vibrations, and single points in four functionals, in PySCF (37 atoms): 10,766 s on 16 vCPUs (AMD EPYC)."]}